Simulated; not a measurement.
{"formula": "Ba20Ga5Ir7O44", "space_group": "Pm", "property": "pair of antisites", "of": {"defect": "Ga and Ir on each other's sites", "charge": 0}, "method": {"name": "r²SCAN supercell, relaxed in a fixed cell", "program": "dft", "known_error": "It wasn't checked against measurement; in our tests larger cells changed it by up to 0.52 eV, and may change it by more where the two atoms aren't neighbours or leave their sites."}, "notes": ["Two nearby atoms of unlike elements, from among Ba, Ga and Ir, were exchanged in an antiferromagnetic supercell of 152 atoms that repeats every 11.2 Å, and all atoms were relaxed in the fixed cell.", "Only the neutral defect was calculated, though in a crystal with a gap a charged one may cost less.", "An element's sites are numbered in the order in which the structure lists them.", "The values leave out spin–orbit coupling.", "The remaining notes are on the crystal's structure and ground state.", "The ground state's band edges weren't searched for again with spin–orbit coupling, so its gap with that may be too wide. The ground state's two gaps alone don't show whether spin–orbit coupling has inverted the bands.", "The magnetic orders were compared without spin–orbit coupling, which is strong on Ir, and can change which is lowest.", "r²SCAN can choose the wrong magnetic order, or give one to a crystal that really has none."], "caution": "The crystal's structure or ground state is in some doubt; see the notes after the results.", "structure": {"cell": {"a": 11.176, "b": 5.791, "c": 18.864, "beta": 90.23}, "sites": [["Ba", "1a", 0, 0, 0], ["Ba", "1a", 0.0658, 0, 0.7327], ["Ba", "1a", 0.1462, 0, 0.1969], ["Ba", "1a", 0.2253, 0, 0.5317], ["Ba", "1a", 0.3546, 0, 0.0321], ["Ba", "1a", 0.4335, 0, 0.6958], ["Ba", "1a", 0.5103, 0, 0.2467], ["Ba", "1a", 0.585, 0, 0.5011], ["Ba", "1a", 0.671, 0, 0.9223], ["Ba", "1a", 0.9073, 0, 0.4177], ["Ba", "1b", 0.0091, 0.5, 0.599], ["Ba", "1b", 0.0824, 0.5, 0.3414], ["Ba", "1b", 0.174, 0.5, 0.9221], ["Ba", "1b", 0.4088, 0.5, 0.4214], ["Ba", "1b", 0.4944, 0.5, 0.8427], ["Ba", "1b", 0.5707, 0.5, 0.096], ["Ba", "1b", 0.6497, 0.5, 0.6424], ["Ba", "1b", 0.7262, 0.5, 0.3088], ["Ba", "1b", 0.8575, 0.5, 0.8065], ["Ba", "1b", 0.9355, 0.5, 0.1442], ["Ga", "1a", 0.2761, 0, 0.3595], ["Ga", "1a", 0.3031, 0, 0.8587], ["Ga", "1a", 0.8439, 0, 0.5989], ["Ga", "1b", 0.7751, 0.5, 0.4818], ["Ga", "1b", 0.8066, 0.5, 0.9804], ["Ir", "1a", 0.7475, 0, 0.7362], ["Ir", "1a", 0.7485, 0, 0.1083], ["Ir", "1a", 0.827, 0, 0.2328], ["Ir", "1b", 0.2486, 0.5, 0.7306], ["Ir", "1b", 0.2546, 0.5, 0.1074], ["Ir", "1b", 0.3304, 0.5, 0.6071], ["Ir", "1b", 0.3334, 0.5, 0.2317], ["O", "1a", 0.006, 0, 0.5792], ["O", "1a", 0.129, 0, 0.3994], ["O", "1a", 0.1826, 0, 0.9216], ["O", "1a", 0.4052, 0, 0.4168], ["O", "1a", 0.4518, 0, 0.8982], ["O", "1a", 0.5882, 0, 0.0676], ["O", "1a", 0.6584, 0, 0.6466], ["O", "1a", 0.7277, 0, 0.3195], ["O", "1a", 0.8523, 0, 0.818], ["O", "1a", 0.9254, 0, 0.1407], ["O", "1b", 0.0823, 0.5, 0.7619], ["O", "1b", 0.1562, 0.5, 0.1995], ["O", "1b", 0.2302, 0.5, 0.5206], ["O", "1b", 0.3541, 0.5, 0.0204], ["O", "1b", 0.4273, 0.5, 0.701], ["O", "1b", 0.4944, 0.5, 0.2708], ["O", "1b", 0.6288, 0.5, 0.4392], ["O", "1b", 0.6784, 0.5, 0.9221], ["O", "1b", 0.9007, 0.5, 0.4213], ["O", "1b", 0.9525, 0.5, 0.9391], ["O", "2c", 0.1507, 0.2667, 0.07], ["O", "2c", 0.2158, 0.2684, 0.6532], ["O", "2c", 0.2836, 0.2601, 0.303], ["O", "2c", 0.2921, 0.2629, 0.8041], ["O", "2c", 0.3708, 0.2688, 0.1544], ["O", "2c", 0.4336, 0.2666, 0.5701], ["O", "2c", 0.6489, 0.2361, 0.773], ["O", "2c", 0.7109, 0.2307, 0.1856], ["O", "2c", 0.7856, 0.2437, 0.5393], ["O", "2c", 0.7984, 0.2397, 0.0366], ["O", "2c", 0.8529, 0.2251, 0.6865], ["O", "2c", 0.9306, 0.2334, 0.2705]], "relaxed_in": "r²SCAN", "starting_structure": "a guess, made by putting other elements into another crystal's structure, and relaxing or resizing it with learned potentials"}, "values": {"energy_to_exchange_two_nearby_atoms_eV": -0.09}, "ground_state": {"method": "r²SCAN", "program": "dft", "energy_above_hull_meV_per_atom": 0, "magnetic_order": "antiferromagnetic"}, "notes_on_the_results": {"notes": ["The cheapest pair that stays exchanged is Ga3–Ir4 (5.91 Å), whose exchange takes −0.09 eV. Since that is below zero, the crystal is lower with some atoms exchanged than in this order.", "The mean distance to the atoms that were nearest to each site goes from 1.89 to 1.99 Å with Ir on Ga3's site (3 O) and from 2.01 to 2.03 Å with Ga on Ir4's site (6 O, which end at 1.85 to 2.27 Å).", "The crystal's gap in r²SCAN is 0.23 eV, and the swap leaves no level deep in it, and no free electrons or holes.", "A learned potential (PET-OMat) gave DFT its first guesses, and found no other low minimum by pushing the atoms around this pair, leaving aside any in which it goes back. Also relaxed: Ga3–Ir1 (2.81 Å), 0.74 eV higher; Ga3–Ir3 (6.91 Å), 0.78 eV higher; Ga3–Ir6 (6.16 Å), 0.87 eV higher; another Ga3–Ir6 (6.16 Å), 0.87 eV higher; Ba13–Ir4 (6.88 Å), 4.31 eV higher; Ba13–Ga2 (3.45 Å), 5.58 eV higher; Ba13–Ir4 (3.71 Å), 5.72 eV higher. Ba14–Ga1 (3.45 Å), Ba6–Ga2 (3.41 Å), Ba2–Ga2 (3.55 Å), Ba20–Ga5 (3.40 Å) and Ba3–Ga1 (3.39 Å) don't count, since on relaxing one of the two atoms goes back to its own site. Further pairs were relaxed only with that potential, which puts Ga1–Ir4 (7.58 Å), Ga1–Ir2 (7.11 Å), another Ga1–Ir2 (7.11 Å) and 215 more higher, though it can misrank them.", "The remaining notes are on the crystal's structure and ground state.", "Without a U, the gap in r²SCAN of a compound with moments on an open d shell can be several times too narrow."]}, "run_times": {"this_property": ["Choice of a supercell, 2 runs: 1 to 2 s each on 16 vCPUs.", "The learned potential PET-OMat, relaxations of a supercell with an antisite pair, 2 runs (152 atoms): 7.6 min (5 defect positions) and 22 min (226 defect positions) on 16 vCPUs.", "r²SCAN relaxation in a fixed cell, 16 runs (152 atoms, 6 k-points, spin-polarised): from 4.5 min (7 steps) to 64 min (42 steps) on 16 vCPUs, summing to 4.6 h.", "r²SCAN single point, 25 runs (152 atoms, spin-polarised): from 2.4 min (6 k-points) to 12 min (25 k-points) on 16 vCPUs, summing to 1.9 h.", "Together these used 111 vCPU-hours.", "Its runs, timed or not, include those on the perfect crystal."]}}